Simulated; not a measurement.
{"series": "Grain boundaries in WC (WC type): twins by 180° on planes through [0001]", "what_changes": "twice the plane's angle to (11-20)", "about": "These values are gathered from the members' own records, and the series may have further members that aren't given here. A pair of members is compared in the methods that have both. The methods disagree on it if two put it in opposite orders, each by more than any stated margin, and it's otherwise too close to tell if one is within that margin. Signs are counted likewise. A percentage is null where the mean size is within the margin. Agreement between methods doesn't show that they're right.", "quantities": [{"quantity": "the boundary's energy, in J/m²", "methods_and_checks": ["DFT at 0 K in the DFT code, on the lowest form that a search with potentials found, but for any that was set aside. r²SCAN relaxed it, and PBEsol and RPBE are single points, scaled to their own bulk volumes. The boundary has the crystal's own composition. The parted faces keep the boundary's repeat, with no larger reconstruction, and may keep part of the boundary. A larger repeat or a further search may find a weaker cut. Our energies of conducting compounds' boundaries have no lab check, as we found no usable measurement."], "members": [{"member": "13.2°, Σ19 (32-50) twin boundary", "r²SCAN": 3.683, "PBEsol": 3.67, "RPBE": 3.372}, {"member": "21.8°, Σ7 (21-30) twin boundary", "r²SCAN": 3.196, "PBEsol": 3.203, "RPBE": 2.936}, {"member": "32.2°, Σ13 (31-40) twin boundary", "r²SCAN": 3.315, "PBEsol": 3.31, "RPBE": 3.033}, {"member": "38.2°, Σ7 (41-50) twin boundary", "r²SCAN": 3.262, "PBEsol": 3.254, "RPBE": 3.014}], "agreement": {"margin": 0.02, "all methods": {"on_each_member's_sign": {"agree": 4, "disagree": 0}, "on_each_pair's_order": {"agree": 5, "disagree": 0, "too_close_to_tell": 1}}, "PBEsol against r²SCAN": {"on_each_member's_sign": {"agree": 4, "disagree": 0}, "on_each_pair's_order": {"agree": 6, "disagree": 0}, "mean_difference": -0.00475, "mean_absolute_difference_as_percent_of_the_mean_size": 0.2, "mean_absolute_difference_in_changes_between_members_as_percent_of_their_mean_size": 4.2}, "RPBE against r²SCAN": {"on_each_member's_sign": {"agree": 4, "disagree": 0}, "on_each_pair's_order": {"agree": 5, "disagree": 0, "too_close_to_tell": 1}, "mean_difference": -0.275, "mean_absolute_difference_as_percent_of_the_mean_size": 8.2, "mean_absolute_difference_in_changes_between_members_as_percent_of_their_mean_size": 13.9}}}, {"quantity": "the work of separation, in J/m²", "methods_and_checks": ["DFT at 0 K in the DFT code, on the lowest form that a search with potentials found, but for any that was set aside. r²SCAN relaxed it, and PBEsol and RPBE are single points, scaled to their own bulk volumes. The boundary has the crystal's own composition. The parted faces keep the boundary's repeat, with no larger reconstruction, and may keep part of the boundary. A larger repeat or a further search may find a weaker cut. Our energies of conducting compounds' boundaries have no lab check, as we found no usable measurement."], "members": [{"member": "13.2°, Σ19 (32-50) twin boundary", "r²SCAN": 4.56, "PBEsol": 4.82, "RPBE": 3.8}, {"member": "21.8°, Σ7 (21-30) twin boundary", "r²SCAN": 5.05, "PBEsol": 5.26, "RPBE": 4.23}, {"member": "32.2°, Σ13 (31-40) twin boundary", "r²SCAN": 4.86, "PBEsol": 5.1, "RPBE": 4.1}, {"member": "38.2°, Σ7 (41-50) twin boundary", "r²SCAN": 4.87, "PBEsol": 5.11, "RPBE": 4.09}], "agreement": {"margin": 0.04, "all methods": {"on_each_member's_sign": {"agree": 4, "disagree": 0}, "on_each_pair's_order": {"agree": 5, "disagree": 0, "too_close_to_tell": 1}}, "PBEsol against r²SCAN": {"on_each_member's_sign": {"agree": 4, "disagree": 0}, "on_each_pair's_order": {"agree": 5, "disagree": 0, "too_close_to_tell": 1}, "mean_difference": 0.238, "mean_absolute_difference_as_percent_of_the_mean_size": 4.9, "mean_absolute_difference_in_changes_between_members_as_percent_of_their_mean_size": 10.1}, "RPBE against r²SCAN": {"on_each_member's_sign": {"agree": 4, "disagree": 0}, "on_each_pair's_order": {"agree": 5, "disagree": 0, "too_close_to_tell": 1}, "mean_difference": -0.78, "mean_absolute_difference_as_percent_of_the_mean_size": 16.1, "mean_absolute_difference_in_changes_between_members_as_percent_of_their_mean_size": 13.5}}}, {"quantity": "the excess volume, in Å³/Å²", "methods_and_checks": ["DFT at 0 K in the DFT code, on the lowest form that a search with potentials found, but for any that was set aside. r²SCAN relaxed it, and PBEsol and RPBE are single points, scaled to their own bulk volumes. The boundary has the crystal's own composition. The parted faces keep the boundary's repeat, with no larger reconstruction, and may keep part of the boundary. A larger repeat or a further search may find a weaker cut. Our energies of conducting compounds' boundaries have no lab check, as we found no usable measurement."], "members": [{"member": "13.2°, Σ19 (32-50) twin boundary", "r²SCAN": 0.15}, {"member": "21.8°, Σ7 (21-30) twin boundary", "r²SCAN": 0.12}, {"member": "32.2°, Σ13 (31-40) twin boundary", "r²SCAN": 0.16}, {"member": "38.2°, Σ7 (41-50) twin boundary", "r²SCAN": 0.19}]}]}